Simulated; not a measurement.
{"material": "Fm-3m GeTe(100) on I4/mcm Ba₃TiS₅(001)", "family": "junctions of semiconductors and insulators", "design": {"substrate": "Ba3TiS5", "film": "GeTe Fm-3m", "fit": 1}, "method": "One abrupt interface between two stoichiometric slabs in vacuum, at 0 K, with the film strained to the substrate. Indices are on the axes of each space group's standard setting. Each crystal was relaxed beforehand in r²SCAN+rVV10 in VASP. The learned potential PET-MAD ranked its faces and endings, and with D3 chose the arrangement, and but for magnetic metals and some other magnets set the film's thinning and inner displacements and each slab's far face, which DFT holds as they are. r²SCAN+rVV10 in our DFT code (PAW, 480 eV, dipole correction) relaxed up to 6 Å on each side of the interface, and the same atoms of each slab alone, for up to three pairs of endings. The values are those of the pair with the highest work of separation less the cost of its two cuts, which is the potential's less what the bare slabs gain in DFT. Band edges are those of the unstrained bulk crystals in HSE06, plus any spin–orbit shift from r²SCAN in VASP, lined up by the atoms' potentials in each slab's middle, and followed to the interface along any field there.", "check_against_measurements": {"summary": "The valence offsets were compared with published measurements on 103 pairs, whatever face was measured, and the conduction offsets on 40, many of them derived from measured gaps. They were 0.91 and 0.93 eV off (root mean square). Half of the valence offsets were within 0.38 eV, but 19 missed by over 1 eV, and the worst by 3.9 eV. Sorted afterwards, those with a face that is said to be made neutral by a partly filled plane, or with a warning of a field, did no better than predicting no change, and those with a gap of over 6 eV were about 1.2 eV off. The work and the dipole are unchecked. About a fifth of the library was added after this comparison: most of its magnets, ordered alloys and semimetals, every crystal of over 24 atoms, and those with Pr, Nd or a noble gas.", "properties": {"valence offset": {"bar": "missed, with a mean error in a change of 0.92 eV, against a bar of 0.35 and 1.76 for predicting no change", "least_change_taken_as_resolved": "0.95 eV"}, "conduction offset": {"bar": "missed, with a mean error in a change of 0.70 eV, against a bar of 0.35 and 1.42 for predicting no change", "least_change_taken_as_resolved": "0.95 eV"}}}, "known_limit": "Our DFT code often warns that a k-mesh, which is shifted off Γ, lacks the crystal's symmetry. For 107 bulk crystals with that warning, the HSE06 gaps were within 0.1 eV of VASP's. Its effect on the slabs is untested.", "warnings": ["Spin–orbit coupling may close or invert GeTe's gap, which these edges don't allow for, so they may be out by a few tenths of an eV.", "Nothing tests how far the two crystals would react in time, or whether this interface could be grown. Other faces, endings or oxygen contents can give very different values."], "caution": "Some of these results are doubtful; see the notes after them.", "substrate": {"formula": "Ba3TiS5", "space_group": "I4/mcm", "lattice_lengths_A": [8.427, 8.427, 13.868], "face": "(001)", "cells_in_the_ending": 1, "outer_planes_before_relaxing": "Ba₂S, S₄ at 2.1 Å (the cut goes through a plane of Ba₄S₂, and leaves it partly filled, with Ba₂S)", "on_the_relaxed_bare_face": "each element's outermost atom lies at a depth of 0.0 Å for S, 0.3 Å for Ba and 3.6 Å for Ti", "hse06_gap_eV": 2.2, "r2scan_rvv10_gap_without_spin_orbit_coupling_eV": 1.65, "spin_orbit_coupling_included": true, "bare_ionisation_energy_eV": 3.72, "bare_electron_affinity_eV": 1.52}, "film": {"formula": "GeTe", "space_group": "Fm-3m", "lattice_lengths_A": [5.945, 5.945, 5.945], "face": "(100)", "cells_in_the_ending": 1, "outer_planes_before_relaxing": "GeTe, GeTe at 3.0 Å", "on_the_relaxed_bare_face": "each element's outermost atom lies at a depth of 0.0 Å for Te and 0.2 Å for Ge", "note": "The lattice lengths are the unstrained crystal's, and the bare levels the strained film's.", "hse06_gap_eV": 0.28, "r2scan_rvv10_gap_without_spin_orbit_coupling_eV": 0.12, "spin_orbit_coupling_included": true, "bare_ionisation_energy_eV": 4.28, "bare_electron_affinity_eV": 4.0}, "fit": "4 cells of GeTe(100) on 1 of Ba₃TiS₅(001), with [01-1] along [100], in 71.0 Å² and 118 atoms; the film is strained by +0.2% and +0.2% in the plane and +0.2% along its normal", "values": {"valence_offset_eV": 1.06, "conduction_offset_eV": -0.87, "work_of_separation_J_per_m2": 0.72, "shortest_distance_across_A": 2.24, "interface_dipole_eV": 1.62, "alignment": "straddling (type I), with the lower conduction edge in GeTe and the higher valence edge in GeTe"}, "standard_errors": {}, "definitions": {"valence_offset_eV": "The film's valence edge less the substrate's.", "conduction_offset_eV": "The film's conduction edge less the substrate's.", "work_of_separation_J_per_m2": "The energy to part the interface into two relaxed slabs, with the film still strained.", "shortest_distance_across_A": "The shortest distance between an atom of the substrate and one of the film.", "interface_dipole_eV": "How far joining raises the film's levels against the substrate's, from where a common vacuum level puts them."}, "search": ["the learned potential PET-MAD, with D3's dispersion, relaxed 32 placings, and has a work of separation of 0.73 J/m² for this one", "Ba₃TiS₅ ends, before relaxing and in one cell of its face, in Ba₂S, S₄ at 2.1 Å (the cut goes through a plane of Ba₄S₂, and leaves it partly filled, with Ba₂S)", "GeTe ends, before relaxing and in one cell of its face, in GeTe, GeTe at 3.0 Å"], "other_endings": [], "bonding": "shortest distance across 2.24 Å (Ge–S, the film's atom first); contacts within 1.17 times their covalent radii and 0.7 Å of both atoms' shortest: Ge–S 1.4 per nm² at 2.24 Å, Ge–Ba 2.8 per nm² at 3.41–3.51 Å, Te–Ba 4.2 per nm² at 3.50–4.00 Å", "structure": {"cell_A": [[8.427, 0.0, 0.0], [0.0, 8.427, 0.0], [0.0, 0.0, 57.6]], "symbols": "Ba Ba S S S S S Ba Ba Ti Ti S S S S Ba Ba Ba Ba S S S S S S Ba Ba Ti Ti S S S S Ba Ba Ba Ba S S S S S S Ba Ba Ti Ti S S S S Ba Ba S Ge Te Ge Te Ge Te Ge Te Ge Te Ge Te Ge Te Ge Te Ge Te Ge Te Ge Te Ge Te Ge Te Ge Te Ge Te Ge Te Ge Te Ge Te Ge Te Ge Te Ge Te Ge Te Ge Te Ge Te Ge Te Ge Te Ge Te Ge Te Ge Te Ge Te Ge Te Ge Te", "substrate_atoms": 54, "positions_from_the_learned_potential_A": [[3.47, 6.87, 6.78], [1.35, 3.05, 6.89], [3.98, 4.1, 6.51], [1.26, 5.57, 8.69], [2.66, 0.92, 8.65], [7.3, 2.8, 8.83], [5.56, 7.11, 8.9], [4.33, 4.19, 10.1], [8.39, 0.0, 10.39], [4.16, 8.4, 10.08], [0.04, 4.24, 10.07], [2.99, 7.15, 11.52], [1.36, 3.02, 11.44], [5.36, 1.31, 11.44], [7.19, 5.41, 11.51], [7.07, 2.85, 13.57], [1.36, 5.57, 13.57], [5.57, 7.07, 13.57], [2.85, 1.36, 13.57], [0.0, 0.0, 13.57], [4.21, 4.21, 13.57], [5.47, 1.26, 15.68], [7.17, 5.47, 15.68], [2.96, 7.17, 15.68], [1.26, 2.96, 15.68], [0.0, 0.0, 17.04], [4.21, 4.21, 17.04], [0.0, 4.21, 17.04], [4.21, 0.0, 17.04], [7.17, 2.96, 18.4], [5.47, 7.17, 18.4], [1.26, 5.47, 18.4], [2.96, 1.26, 18.4], [2.85, 7.07, 20.51], [5.57, 1.36, 20.51], [1.36, 2.85, 20.51], [7.07, 5.57, 20.51], [4.21, 4.21, 20.51], [0.0, 0.0, 20.51], [1.33, 5.42, 22.6], [2.98, 1.26, 22.55], [7.21, 3.0, 22.58], [5.36, 7.13, 22.64], [4.29, 4.2, 23.83], [8.38, 0.01, 23.73], [4.15, 0.02, 24.02], [0.06, 4.21, 24.01], [2.65, 7.47, 25.44], [1.37, 2.94, 25.37], [5.51, 1.34, 25.19], [7.29, 5.62, 25.25], [1.19, 5.4, 27.28], [3.36, 1.46, 27.34], [4.15, 4.48, 27.44], [2.03, 2.88, 50.93], [8.35, 4.69, 51.09], [8.35, 4.92, 48.26], [2.03, 2.61, 48.14], [2.03, 2.72, 45.12], [8.35, 4.82, 45.12], [8.35, 4.82, 42.14], [2.03, 2.72, 42.14], [2.03, 2.72, 39.16], [8.35, 4.82, 39.16], [8.35, 4.82, 36.18], [2.03, 2.72, 36.18], [2.04, 2.65, 33.11], [8.35, 4.9, 33.14], [8.27, 4.63, 30.42], [1.97, 2.87, 30.24], [6.24, 2.88, 50.93], [4.13, 4.69, 51.09], [4.14, 4.92, 48.26], [6.25, 2.61, 48.14], [6.25, 2.72, 45.12], [4.14, 4.82, 45.12], [4.14, 4.82, 42.14], [6.25, 2.72, 42.14], [6.25, 2.72, 39.16], [4.14, 4.82, 39.16], [4.14, 4.82, 36.18], [6.25, 2.72, 36.18], [6.22, 2.65, 33.05], [4.14, 4.91, 33.27], [4.19, 4.7, 29.66], [6.27, 2.79, 30.19], [2.03, 7.09, 50.93], [8.35, 0.48, 51.09], [8.35, 0.7, 48.26], [2.03, 6.82, 48.14], [2.03, 6.93, 45.12], [8.35, 0.61, 45.12], [8.35, 0.61, 42.14], [2.03, 6.93, 42.14], [2.03, 6.93, 39.16], [8.35, 0.61, 39.16], [8.35, 0.61, 36.18], [2.03, 6.93, 36.18], [2.07, 6.79, 33.15], [8.36, 0.72, 33.13], [8.33, 0.5, 30.36], [2.11, 7.07, 30.24], [6.24, 7.09, 50.93], [4.13, 0.48, 51.09], [4.14, 0.7, 48.26], [6.25, 6.82, 48.14], [6.25, 6.93, 45.12], [4.14, 0.61, 45.12], [4.14, 0.61, 42.14], [6.25, 6.93, 42.14], [6.25, 6.93, 39.16], [4.14, 0.61, 39.16], [4.14, 0.61, 36.18], [6.25, 6.93, 36.18], [6.2, 6.8, 33.1], [4.14, 0.7, 33.16], [4.22, 0.4, 30.46], [6.23, 7.01, 30.2]], "relaxed_positions_A": [[3.47, 6.87, 6.78], [1.35, 3.05, 6.89], [3.98, 4.1, 6.51], [1.26, 5.57, 8.69], [2.66, 0.92, 8.65], [7.3, 2.8, 8.83], [5.56, 7.11, 8.9], [4.33, 4.19, 10.1], [8.39, 0.0, 10.39], [4.16, 8.4, 10.08], [0.04, 4.24, 10.07], [2.99, 7.15, 11.52], [1.36, 3.02, 11.44], [5.36, 1.31, 11.44], [7.19, 5.41, 11.51], [7.07, 2.85, 13.57], [1.36, 5.57, 13.57], [5.57, 7.07, 13.57], [2.85, 1.36, 13.57], [0.0, 0.0, 13.57], [4.21, 4.21, 13.57], [5.47, 1.26, 15.68], [7.17, 5.47, 15.68], [2.96, 7.17, 15.68], [1.26, 2.96, 15.68], [0.0, 0.0, 17.04], [4.21, 4.21, 17.04], [0.0, 4.21, 17.04], [4.21, 0.0, 17.04], [7.17, 2.96, 18.4], [5.47, 7.17, 18.4], [1.26, 5.47, 18.4], [2.96, 1.26, 18.4], [2.85, 7.07, 20.51], [5.57, 1.36, 20.51], [1.36, 2.85, 20.51], [7.07, 5.57, 20.51], [4.21, 4.21, 20.51], [0.0, 0.0, 20.51], [1.33, 5.42, 22.62], [2.98, 1.26, 22.57], [7.22, 3.0, 22.58], [5.36, 7.12, 22.64], [4.3, 4.17, 23.82], [8.38, 0.0, 23.72], [4.14, 0.01, 24.03], [0.06, 4.2, 24.02], [2.64, 7.49, 25.46], [1.37, 2.94, 25.38], [5.52, 1.33, 25.18], [7.28, 5.62, 25.23], [1.16, 5.4, 27.29], [3.41, 1.48, 27.35], [4.12, 4.51, 27.45], [2.02, 2.98, 50.9], [8.34, 4.8, 51.07], [8.34, 5.02, 48.24], [2.03, 2.71, 48.12], [2.02, 2.82, 45.09], [8.35, 4.93, 45.09], [8.35, 4.93, 42.12], [2.02, 2.82, 42.12], [2.02, 2.82, 39.14], [8.35, 4.93, 39.14], [8.35, 4.93, 36.16], [2.02, 2.82, 36.16], [2.04, 2.67, 33.1], [8.34, 4.89, 33.15], [8.26, 4.63, 30.45], [1.95, 2.82, 30.25], [6.24, 2.98, 50.9], [4.13, 4.8, 51.07], [4.13, 5.02, 48.24], [6.24, 2.71, 48.12], [6.24, 2.82, 45.09], [4.13, 4.93, 45.09], [4.13, 4.93, 42.12], [6.24, 2.82, 42.12], [6.24, 2.82, 39.14], [4.13, 4.93, 39.14], [4.13, 4.93, 36.16], [6.24, 2.82, 36.16], [6.22, 2.65, 33.02], [4.13, 4.91, 33.25], [4.19, 4.74, 29.67], [6.28, 2.76, 30.17], [2.02, 7.2, 50.9], [8.34, 0.58, 51.07], [8.34, 0.81, 48.24], [2.03, 6.93, 48.12], [2.02, 7.03, 45.09], [8.35, 0.71, 45.09], [8.35, 0.71, 42.12], [2.02, 7.03, 42.12], [2.02, 7.03, 39.14], [8.35, 0.71, 39.14], [8.35, 0.71, 36.16], [2.02, 7.03, 36.16], [2.07, 6.81, 33.14], [8.34, 0.71, 33.17], [8.36, 0.57, 30.41], [2.08, 7.06, 30.23], [6.24, 7.2, 50.9], [4.13, 0.58, 51.07], [4.13, 0.81, 48.24], [6.24, 6.93, 48.12], [6.24, 7.03, 45.09], [4.13, 0.71, 45.09], [4.13, 0.71, 42.12], [6.24, 7.03, 42.12], [6.24, 7.03, 39.14], [4.13, 0.71, 39.14], [4.13, 0.71, 36.16], [6.24, 7.03, 36.16], [6.2, 6.82, 33.06], [4.13, 0.69, 33.17], [4.21, 0.39, 30.48], [6.25, 7.0, 30.18]], "largest_force_eV_per_A": 0.021}, "notes_on_the_results": {"warnings": ["Ba₃TiS₅'s bare levels, and so the dipole, are those of its partly filled plane, and may be far from a real surface's. So may the line-up, where the crystals hardly bond."]}, "run_times": ["structure search with the learned potential PET-MAD and D3 (118 atoms): 161 s on 16 vCPUs (AMD EPYC).", "r²SCAN+rVV10 potentials and edges of a bulk crystal in our DFT code, 2 runs (2 to 18 atoms): 3 to 9 s each on 16 vCPUs (AMD EPYC).", "HSE06 band edges of a bulk crystal in our DFT code, 2 runs (2 to 18 atoms): 5 to 25 s each on 16 vCPUs (AMD EPYC, Intel Xeon).", "r²SCAN+rVV10 relaxation of a slab in our DFT code, 3 runs (54 to 118 atoms): 39 to 766 s each on 16 vCPUs (AMD EPYC, Intel Xeon).", "r²SCAN+rVV10 single point of a slab in our DFT code, 3 runs (54 to 118 atoms): 52 to 363 s each on 16 vCPUs (AMD EPYC, Intel Xeon)."]}